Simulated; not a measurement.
{"series": "Ti in place of Nb at the dislocations of Nb", "what_changes": "the dislocation", "about": "These values are gathered from the members' own records, and the series may have further members that aren't given here. A pair of members is compared in the methods that have both. The methods disagree on it if two put it in opposite orders, each by more than any stated margin, and it's otherwise too close to tell if one is within that margin. Signs are counted likewise. A percentage is null where the mean size is within the margin. Agreement between methods doesn't show that they're right.", "quantities": [{"quantity": "the binding energy at the best place found, in eV (positive for attraction)", "methods_and_checks": ["Plane-wave PAW DFT, on periodic arrays of dislocations 1 to 4 nm apart. PBEsol relaxed the structures, or RPBE those of Fe, Co and Ni, and the other methods are single points. This kind of calculation narrowly missed its check against measurements. r²SCAN gave 9 of 13 bindings within a factor of 1.5 (median error 18%), while H in Al, N in Fe, O in Ta and Ag in Al were 36 to 70% too weak. Differences between like cases had 13 of 16 signs right, but a median error of 53%, where 50% was allowed. That covers only the hosts Al, Fe, Ni, Cu, Ag, Ta and W."], "members": [{"member": "1/2⟨111⟩ edge dislocation", "PBEsol": 0.3, "r²SCAN": 0.27, "RPBE": 0.25}, {"member": "1/2⟨111⟩ screw dislocation", "PBEsol": 0.14, "r²SCAN": 0.12, "RPBE": 0.12}, {"member": "1/2⟨111⟩ 71° mixed dislocation", "PBEsol": 0.27, "r²SCAN": 0.24, "RPBE": 0.22}], "agreement": {"margin": 0.03, "all methods": {"on_each_member's_sign": {"agree": 3, "disagree": 0}, "on_each_pair's_order": {"agree": 2, "disagree": 0, "too_close_to_tell": 1}}, "r²SCAN against PBEsol": {"on_each_member's_sign": {"agree": 3, "disagree": 0}, "on_each_pair's_order": {"agree": 2, "disagree": 0, "too_close_to_tell": 1}, "mean_difference": -0.0267, "mean_absolute_difference_as_percent_of_the_mean_size": 11.3, "mean_absolute_difference_in_changes_between_members_as_percent_of_their_mean_size": 6.3}, "RPBE against PBEsol": {"on_each_member's_sign": {"agree": 3, "disagree": 0}, "on_each_pair's_order": {"agree": 2, "disagree": 0, "too_close_to_tell": 1}, "mean_difference": -0.04, "mean_absolute_difference_as_percent_of_the_mean_size": 16.9, "mean_absolute_difference_in_changes_between_members_as_percent_of_their_mean_size": 18.8}}}]}